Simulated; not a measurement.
{"formula": "Cu5Ga2S7", "space_group": "C2", "property": "plasma frequency and Fermi velocity", "method": {"name": "r²SCAN", "program": "The DFT code and BoltzTraP2 26.3.1", "known_error": "In our tests on 28 metals, its plasma frequencies missed the measured ones by 13% in the median and were mostly too high, most of all in the magnets Fe and FeSn, at 1.7 and 2.6 times the measured."}, "notes": ["BoltzTraP2 interpolated the bands from 1796 irreducible k-points. The sums over the Fermi surface are at 300 K, without spin–orbit coupling. The plasma frequency is Drude's, unscreened. All electrons are taken to have one mean free path λ, which isn't calculated. Correlations that make electrons heavier are left out."], "structure": {"cell": {"a": 11.772, "b": 5.264, "c": 8.239, "beta": 98.29}, "sites": [["Cu", "2a", 0, 0, 0], ["Cu", "4c", 0.1451, 0.9942, 0.427], ["Cu", "4c", 0.2139, 0.4978, 0.1428], ["Ga", "4c", 0.0719, 0.5046, 0.7179], ["S", "2b", 0, 0.245, 0.5], ["S", "4c", 0.0737, 0.7501, 0.2126], ["S", "4c", 0.1436, 0.2452, 0.9304], ["S", "4c", 0.2152, 0.7493, 0.6423]], "relaxed_in": "r²SCAN", "starting_structure": "a guess, made by putting other elements into another crystal's structure, and relaxing or resizing it with learned potentials"}, "values": {"plasma_frequency_eV": 2.72, "rms_fermi_velocity_1e5_m_per_s": 2.89, "resistivity_times_mean_free_path_1e-16_ohm_m2": 21.5, "lowest_plasma_frequency_eV": 2.5, "highest_plasma_frequency_eV": 3.0, "resistivity_times_mean_free_path_along_best_axis_1e-16_ohm_m2": 17.2, "resistivity_times_mean_free_path_along_worst_axis_1e-16_ohm_m2": 25.5}, "ground_state": {"method": "r²SCAN", "program": "dft", "energy_above_hull_meV_per_atom": 0, "magnetic_order": "none"}, "notes_on_the_results": {"notes": ["The plasma frequency is 3.00 eV along b, 2.63 at 4° from [101] and 2.50 at 25° from [10−1], with a root mean square of 2.72. On their own k-mesh, these sums have 0.61 states per eV and atom at the Fermi level.", "The resistivity times λ is 17.2 × 10⁻¹⁶ Ω m² along b, 23.6 at 25° from the normal to the ab plane and 25.5 at 7° from [10−1], with a harmonic mean of 21.5."]}, "run_times": {"this_property": ["r²SCAN single point with band energies, 8 runs (14 atoms, 200 k-points): from 19 s (bands at 86 k-points) to 63 s (bands at 898 k-points) on 16 vCPUs (AMD EPYC), summing to 6.0 min.", "BoltzTraP2, band interpolation and Boltzmann transport, 4 runs (14 atoms): from 4 s (5 bands, 86 irreducible k-points) to 17 s (6 bands, 1,796 irreducible k-points) on 4 vCPUs (AMD EPYC), summing to 29 s.", "Together these used 98 vCPU-minutes."]}}